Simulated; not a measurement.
{"formula": "Fr2NaCdF6", "space_group": "Fm-3m", "property": "magnetic ordering temperature, exchange couplings and magnons", "method": {"name": "r²SCAN linear response, with a classical Monte Carlo", "program": "The DFT code and UppASD 6.0.2"}, "notes": ["These values belong to the calculated collinear order, which may well not be the real one, and another order would have others.", "The spins are turned slightly, with all the electrons free to relax, and the energy is mapped on E = −Σ J e·e over pairs of unit vectors, so a positive J favours parallel spins.", "The Curie–Weiss temperature is much rougher than an ordering temperature, and can have the wrong sign where couplings compete.", "A coupling's neighbours are the number of such pairs that an atom of its first site has, on average.", "The values leave out spin–orbit coupling.", "The remaining notes are on the crystal's structure and ground state.", "Nearly all the compounds of Fr from which the hull is built are copies of like elements' compounds, so a missing competing phase is likelier than usual.", "Without a U, r²SCAN can turn an insulating oxide or halide with moments into a metal.", "r²SCAN can give a metal moments that are too large, or that the real one lacks, and can choose the wrong order."], "caution": "Some of these results are doubtful; see the notes after them.", "structure": {"cell": {"a": 9.04}, "sites": [["Fr", "8c", 0.25, 0.25, 0.25], ["Na", "4a", 0, 0, 0], ["Cd", "4b", 0.5, 0.5, 0.5], ["F", "24e", 0.2613, 0, 0]], "relaxed_in": "r²SCAN", "starting_structure": "a guess, made by putting other elements into another crystal's structure, with its cell estimated from like compounds, by learned potentials and a fit to DFT's volumes"}, "values": {"curie_temperature_K": 73, "mean_field_temperature_K": 354, "curie_weiss_temperature_K": 352, "model_keeps_the_order": true, "magnon_bandwidth_meV": 1950, "spin_wave_stiffness_meV_Å2": 377, "exchange_stiffness_pJ_per_m": 0.82, "mean_spins_with_what_they_induce_μB": {"Cd": 0.28, "F": 0.12}, "chief_couplings": [{"pair": "Cd–F", "distance_Å": 2.16, "neighbours": 6, "J_meV": 32.2}, {"pair": "Cd–F", "distance_Å": 5.1, "neighbours": 24, "J_meV": 0.16}, {"pair": "F–F", "distance_Å": 3.05, "neighbours": 4, "J_meV": 0.11}, {"pair": "F–F", "distance_Å": 3.34, "neighbours": 4, "J_meV": 0.9}, {"pair": "F–F", "distance_Å": 4.32, "neighbours": 1, "J_meV": 16.9}]}, "ground_state": {"method": "r²SCAN", "program": "dft", "energy_above_hull_meV_per_atom": 9, "magnetic_order": "ferromagnetic"}, "notes_on_the_results": {"notes": ["No d or f shell in it has a moment of over 0.25 μB, so the model takes the atoms with the largest moments for its spins. Such moments needn't act as rigid spins, so its temperatures may be far off.", "An oxide or a halide without a gap is often a false metal, whose couplings can be far from the real crystal's.", "In this calculation it is a metal.", "All of one atom's couplings add up to: Cd +196, F +53.9 meV. The model fades them out between 12 and 24 Å, and each sum is of the faded ones, though the chief couplings are given whole.", "In the model this order is stable against every small turn, so no spiral, canting or other order lies lower.", "Moments this small change their size as they turn, which the model leaves out, so the temperatures may be wrong by a factor of two or more.", "The magnons are from linear spin-wave theory without anisotropy. The higher magnons would be broadened by the electrons' spin flips. The model holds these small moments at a fixed size, so its magnons may be far off.", "The response is on a k-mesh of 512 points, with a smearing of 0.1 eV.", "A metal's distant couplings converge slowly. In our test on 142 metals of up to 16 atoms, by the force theorem, a k-mesh 1.5 times as fine, with the couplings faded out by 36 Å, changed the mean-field temperature by a median 1%. It changed those stiffnesses and magnon speeds that we would give as values by a median 3%, and one in ten by over 14%, and it reversed the order's stability against small turns in 9 of the metals.", "The remaining notes are on the crystal's structure and ground state.", "The Cd ions lie on a symmetry axis and, by a rough count from the net moment, may have their d level partly filled. Uniform strains that split it led to no clearly lower state, but no run started from a Jahn–Teller distortion that alternates from ion to ion. So r²SCAN could have missed a gap that needs such a distortion, or an order of the orbitals or charges."]}, "run_times": {"this_property": ["r²SCAN single point with exchange couplings (10 atoms, 8×8×8 k-mesh, spin-polarised): 4.3 min on 8 vCPUs (Intel Xeon).", "UppASD, classical Heisenberg Monte Carlo temperature scan with the model's ground state and spin waves (7 spins and 7,636 couplings per cell, supercells of some thousands of spins): 8.1 min on 2 vCPUs (AMD EPYC).", "Together these used 51 vCPU-minutes."]}}